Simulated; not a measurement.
{"material": "Ibam SiSe₂(100) on Pnma SrZnO₂(001)", "family": "junctions of semiconductors and insulators", "design": {"substrate": "SrZnO2", "film": "SiSe2", "fit": 1}, "method": "One abrupt interface between two stoichiometric slabs in vacuum, at 0 K, with the film strained to the substrate. Indices are on the axes of each space group's standard setting. Each crystal was relaxed beforehand in r²SCAN+rVV10 in VASP. The learned potential PET-MAD ranked its faces and endings, and with D3 chose the arrangement, and but for magnetic metals and some other magnets set the film's thinning and inner displacements and each slab's far face, which DFT holds as they are. r²SCAN+rVV10 in our DFT code (PAW, 480 eV, dipole correction) relaxed up to 6 Å on each side of the interface, and the same atoms of each slab alone, for up to three pairs of endings. The values are those of the pair with the highest work of separation less the cost of its two cuts, which is the potential's less what the bare slabs gain in DFT. Band edges are those of the unstrained bulk crystals in HSE06, plus any spin–orbit shift from r²SCAN in VASP, lined up by the atoms' potentials in each slab's middle, and followed to the interface along any field there.", "check_against_measurements": {"summary": "The valence offsets were compared with published measurements on 103 pairs, whatever face was measured, and the conduction offsets on 40, many of them derived from measured gaps. They were 0.91 and 0.93 eV off (root mean square). Half of the valence offsets were within 0.38 eV, but 19 missed by over 1 eV, and the worst by 3.9 eV. Sorted afterwards, those with a face that is said to be made neutral by a partly filled plane, or with a warning of a field, did no better than predicting no change, and those with a gap of over 6 eV were about 1.2 eV off. The work and the dipole are unchecked. About a fifth of the library was added after this comparison: most of its magnets, ordered alloys and semimetals, every crystal of over 24 atoms, and those with Pr, Nd or a noble gas.", "properties": {"valence offset": {"bar": "missed, with a mean error in a change of 0.92 eV, against a bar of 0.35 and 1.76 for predicting no change", "least_change_taken_as_resolved": "0.95 eV"}, "conduction offset": {"bar": "missed, with a mean error in a change of 0.70 eV, against a bar of 0.35 and 1.42 for predicting no change", "least_change_taken_as_resolved": "0.95 eV"}}}, "known_limit": "Our DFT code often warns that a k-mesh, which is shifted off Γ, lacks the crystal's symmetry. For 107 bulk crystals with that warning, the HSE06 gaps were within 0.1 eV of VASP's. Its effect on the slabs is untested.", "warnings": ["Nothing tests how far the two crystals would react in time, or whether this interface could be grown. Other faces, endings or oxygen contents can give very different values."], "substrate": {"formula": "SrZnO2", "space_group": "Pnma", "lattice_lengths_A": [5.791, 3.333, 11.318], "face": "(001)", "cells_in_the_ending": 1, "outer_planes_before_relaxing": "O, SrZn at 1.0 Å, O₂ at 2.4 Å", "on_the_relaxed_bare_face": "each element's outermost atom lies at a depth of 0.0 Å for O, 0.7 Å for Zn and 1.0 Å for Sr", "hse06_gap_eV": 3.86, "r2scan_rvv10_gap_without_spin_orbit_coupling_eV": 2.74, "spin_orbit_coupling_included": true, "bare_ionisation_energy_eV": 6.43, "bare_electron_affinity_eV": 2.57}, "film": {"formula": "SiSe2", "space_group": "Ibam", "lattice_lengths_A": [6.008, 9.642, 5.851], "face": "(100)", "cells_in_the_ending": 1, "outer_planes_before_relaxing": "Se₂, Si₂ at 1.3 Å, Se₂ at 2.6 Å", "on_the_relaxed_bare_face": "each element's outermost atom lies at a depth of 0.0 Å for Se and 1.3 Å for Si", "note": "The lattice lengths are the unstrained crystal's, and the bare levels the strained film's.", "hse06_gap_eV": 2.66, "r2scan_rvv10_gap_without_spin_orbit_coupling_eV": 2.04, "spin_orbit_coupling_included": true, "bare_ionisation_energy_eV": 6.2, "bare_electron_affinity_eV": 3.54}, "fit": "1 cell of SiSe₂(100) on 3 of SrZnO₂(001), with [001] along [100], in 57.9 Å² and 132 atoms; the film is strained by +3.7% and −1.0% in the plane and −2.3% along its normal", "values": {"valence_offset_eV": 0.27, "conduction_offset_eV": -0.93, "work_of_separation_J_per_m2": 0.29, "shortest_distance_across_A": 2.8, "interface_dipole_eV": 0.04, "alignment": "straddling (type I), with the lower conduction edge in SiSe₂ and the higher valence edge in SiSe₂"}, "standard_errors": {}, "definitions": {"valence_offset_eV": "The film's valence edge less the substrate's.", "conduction_offset_eV": "The film's conduction edge less the substrate's.", "work_of_separation_J_per_m2": "The energy to part the interface into two relaxed slabs, with the film still strained.", "shortest_distance_across_A": "The shortest distance between an atom of the substrate and one of the film.", "interface_dipole_eV": "How far joining raises the film's levels against the substrate's, from where a common vacuum level puts them."}, "search": ["the learned potential PET-MAD, with D3's dispersion, relaxed 32 placings, and has a work of separation of 0.34 J/m² for this one", "SrZnO₂ ends, before relaxing and in one cell of its face, in O, SrZn at 1.0 Å, O₂ at 2.4 Å", "SiSe₂ ends, before relaxing and in one cell of its face, in Se₂, Si₂ at 1.3 Å, Se₂ at 2.6 Å"], "other_endings": [], "bonding": "shortest distance across 2.80 Å (Se–O, the film's atom first); contacts within 1.17 times their covalent radii and 0.7 Å of both atoms' shortest: Se–Sr 3.5 per nm² at 3.31 Å", "structure": {"cell_A": [[0.0, 5.791, 0.0], [-9.999, 0.0, 0.0], [0.0, 0.0, 53.76]], "symbols": "O Zn Sr O O Sr Zn O O Zn Sr O O Sr Zn O O Zn Sr O O Sr Zn O O Zn Sr O O Sr Zn O O Zn Sr O O Sr Zn O O Zn Sr O O Sr Zn O O Zn Sr O O Sr Zn O O Zn Sr O O Sr Zn O O Zn Sr O O Sr Zn O O Zn Sr O O Sr Zn O O Zn Sr O O Sr Zn O O Zn Sr O O Sr Zn O Se Se Si Si Se Se Se Se Si Si Se Se Se Se Si Si Se Se Se Se Si Si Se Se Se Se Si Si Se Se Se Se Si Si Se Se", "substrate_atoms": 96, "positions_from_the_learned_potential_A": [[-4.17, 4.41, 6.71], [-5.83, 3.94, 7.41], [-4.17, 0.88, 7.66], [-5.83, 2.44, 8.71], [-5.83, 5.42, 9.03], [-4.17, 3.9, 10.15], [-5.83, 1.1, 10.27], [-4.16, 1.49, 11.25], [-5.83, 4.29, 12.14], [-4.17, 4.61, 13.15], [-5.83, 1.78, 13.17], [-4.17, 0.29, 14.42], [-4.17, 3.19, 14.59], [-5.83, 4.68, 15.85], [-4.17, 1.71, 15.86], [-5.83, 1.39, 16.88], [-4.17, 4.4, 17.79], [-5.83, 4.08, 18.81], [-4.17, 1.11, 18.83], [-5.83, 2.61, 20.08], [-5.83, 5.5, 20.25], [-4.17, 4.01, 21.51], [-5.83, 1.18, 21.52], [-4.17, 1.5, 22.54], [-5.83, 4.34, 23.41], [-4.16, 4.72, 24.41], [-5.83, 1.86, 24.52], [-4.22, 0.35, 25.74], [-4.1, 3.32, 25.85], [-5.85, 4.58, 27.03], [-4.15, 1.83, 27.25], [-5.83, 2.3, 27.95], [-0.83, 4.41, 6.71], [-2.5, 3.94, 7.41], [-0.83, 0.88, 7.66], [-2.5, 2.44, 8.71], [-2.5, 5.42, 9.03], [-0.83, 3.9, 10.15], [-2.5, 1.1, 10.27], [-0.83, 1.49, 11.25], [-2.5, 4.29, 12.14], [-0.83, 4.61, 13.15], [-2.5, 1.78, 13.17], [-0.83, 0.29, 14.42], [-0.83, 3.19, 14.59], [-2.5, 4.68, 15.85], [-0.83, 1.71, 15.86], [-2.5, 1.39, 16.88], [-0.83, 4.4, 17.79], [-2.5, 4.08, 18.81], [-0.83, 1.11, 18.83], [-2.5, 2.61, 20.08], [-2.5, 5.5, 20.25], [-0.83, 4.01, 21.51], [-2.5, 1.18, 21.52], [-0.83, 1.5, 22.54], [-2.5, 4.33, 23.41], [-0.84, 4.67, 24.41], [-2.5, 1.87, 24.52], [-0.85, 0.33, 25.65], [-0.84, 3.3, 25.96], [-2.5, 4.87, 27.03], [-0.85, 1.79, 27.26], [-2.51, 1.34, 27.98], [-7.5, 4.41, 6.71], [-9.16, 3.94, 7.41], [-7.5, 0.88, 7.66], [-9.17, 2.44, 8.71], [-9.17, 5.42, 9.03], [-7.5, 3.9, 10.15], [-9.16, 1.1, 10.27], [-7.5, 1.49, 11.25], [-9.17, 4.29, 12.14], [-7.5, 4.61, 13.15], [-9.17, 1.78, 13.17], [-7.5, 0.29, 14.42], [-7.5, 3.19, 14.59], [-9.17, 4.68, 15.85], [-7.5, 1.71, 15.86], [-9.17, 1.39, 16.88], [-7.5, 4.4, 17.79], [-9.17, 4.08, 18.81], [-7.5, 1.11, 18.83], [-9.17, 2.61, 20.08], [-9.17, 5.5, 20.25], [-7.5, 4.01, 21.51], [-9.17, 1.18, 21.52], [-7.5, 1.5, 22.54], [-9.17, 4.33, 23.41], [-7.5, 4.71, 24.4], [-9.17, 1.86, 24.52], [-7.44, 0.34, 25.72], [-7.57, 3.3, 25.83], [-9.15, 4.84, 27.01], [-7.5, 1.81, 27.23], [-9.17, 1.28, 27.94], [-3.73, 3.27, 47.05], [-1.3, 0.38, 47.04], [-2.52, 1.83, 45.78], [-2.52, 4.72, 45.78], [-1.28, 3.27, 44.53], [-3.77, 0.38, 44.54], [-8.72, 0.37, 44.1], [-6.31, 3.27, 44.09], [-7.52, 4.72, 42.81], [-7.52, 1.82, 42.83], [-6.3, 0.38, 41.55], [-8.73, 3.26, 41.55], [-3.72, 3.25, 41.17], [-1.31, 0.38, 41.17], [-2.52, 1.82, 39.88], [-2.52, 4.71, 39.9], [-1.3, 3.28, 38.61], [-3.73, 0.36, 38.61], [-8.72, 0.36, 38.23], [-6.31, 3.28, 38.23], [-7.52, 4.71, 36.94], [-7.52, 1.82, 36.96], [-6.3, 0.38, 35.68], [-8.73, 3.26, 35.68], [-3.72, 3.25, 35.3], [-1.31, 0.38, 35.3], [-2.52, 1.82, 34.02], [-2.52, 4.71, 34.04], [-1.33, 3.27, 32.73], [-3.71, 0.36, 32.74], [-8.79, 0.42, 32.35], [-6.26, 3.19, 32.37], [-7.51, 4.7, 31.23], [-7.51, 1.81, 31.07], [-6.23, 0.31, 29.93], [-8.76, 3.31, 29.91]], "relaxed_positions_A": [[-4.17, 4.41, 6.71], [-5.83, 3.94, 7.41], [-4.17, 0.88, 7.66], [-5.83, 2.44, 8.71], [-5.83, 5.42, 9.03], [-4.17, 3.9, 10.15], [-5.83, 1.1, 10.27], [-4.16, 1.49, 11.25], [-5.83, 4.29, 12.14], [-4.17, 4.61, 13.15], [-5.83, 1.78, 13.17], [-4.17, 0.29, 14.42], [-4.17, 3.19, 14.59], [-5.83, 4.68, 15.85], [-4.17, 1.71, 15.86], [-5.83, 1.39, 16.88], [-4.17, 4.4, 17.79], [-5.83, 4.08, 18.81], [-4.17, 1.11, 18.83], [-5.83, 2.61, 20.08], [-5.83, 5.5, 20.25], [-4.17, 4.01, 21.51], [-5.83, 1.18, 21.52], [-4.17, 1.5, 22.54], [-5.83, 4.33, 23.43], [-4.16, 4.71, 24.41], [-5.83, 1.85, 24.5], [-4.22, 0.34, 25.75], [-4.1, 3.3, 25.86], [-5.85, 4.57, 27.01], [-4.16, 1.83, 27.27], [-5.84, 2.3, 27.99], [-0.83, 4.41, 6.71], [-2.5, 3.94, 7.41], [-0.83, 0.88, 7.66], [-2.5, 2.44, 8.71], [-2.5, 5.42, 9.03], [-0.83, 3.9, 10.15], [-2.5, 1.1, 10.27], [-0.83, 1.49, 11.25], [-2.5, 4.29, 12.14], [-0.83, 4.61, 13.15], [-2.5, 1.78, 13.17], [-0.83, 0.29, 14.42], [-0.83, 3.19, 14.59], [-2.5, 4.68, 15.85], [-0.83, 1.71, 15.86], [-2.5, 1.39, 16.88], [-0.83, 4.4, 17.79], [-2.5, 4.08, 18.81], [-0.83, 1.11, 18.83], [-2.5, 2.61, 20.08], [-2.5, 5.5, 20.25], [-0.83, 4.01, 21.51], [-2.5, 1.18, 21.52], [-0.83, 1.5, 22.54], [-2.5, 4.32, 23.43], [-0.84, 4.67, 24.41], [-2.51, 1.87, 24.51], [-0.85, 0.34, 25.66], [-0.84, 3.3, 25.98], [-2.51, 4.86, 27.04], [-0.84, 1.78, 27.26], [-2.51, 1.31, 27.99], [-7.5, 4.41, 6.71], [-9.16, 3.94, 7.41], [-7.5, 0.88, 7.66], [-9.17, 2.44, 8.71], [-9.17, 5.42, 9.03], [-7.5, 3.9, 10.15], [-9.16, 1.1, 10.27], [-7.5, 1.49, 11.25], [-9.17, 4.29, 12.14], [-7.5, 4.61, 13.15], [-9.17, 1.78, 13.17], [-7.5, 0.29, 14.42], [-7.5, 3.19, 14.59], [-9.17, 4.68, 15.85], [-7.5, 1.71, 15.86], [-9.17, 1.39, 16.88], [-7.5, 4.4, 17.79], [-9.17, 4.08, 18.81], [-7.5, 1.11, 18.83], [-9.17, 2.61, 20.08], [-9.17, 5.5, 20.25], [-7.5, 4.01, 21.51], [-9.17, 1.18, 21.52], [-7.5, 1.5, 22.54], [-9.17, 4.32, 23.43], [-7.5, 4.71, 24.39], [-9.17, 1.86, 24.5], [-7.44, 0.34, 25.73], [-7.56, 3.29, 25.84], [-9.15, 4.84, 27.0], [-7.51, 1.81, 27.23], [-9.16, 1.27, 27.98], [-3.73, 3.27, 47.04], [-1.29, 0.38, 47.03], [-2.52, 1.82, 45.77], [-2.51, 4.72, 45.78], [-1.28, 3.27, 44.52], [-3.76, 0.37, 44.54], [-8.72, 0.37, 44.09], [-6.31, 3.27, 44.08], [-7.52, 4.72, 42.8], [-7.51, 1.82, 42.82], [-6.3, 0.38, 41.54], [-8.73, 3.25, 41.54], [-3.72, 3.25, 41.16], [-1.3, 0.38, 41.16], [-2.51, 1.82, 39.87], [-2.51, 4.71, 39.89], [-1.3, 3.27, 38.6], [-3.73, 0.36, 38.61], [-8.72, 0.36, 38.23], [-6.3, 3.27, 38.22], [-7.51, 4.71, 36.94], [-7.51, 1.81, 36.96], [-6.3, 0.38, 35.67], [-8.73, 3.25, 35.67], [-3.72, 3.25, 35.29], [-1.3, 0.38, 35.29], [-2.51, 1.82, 34.0], [-2.51, 4.71, 34.02], [-1.31, 3.27, 32.73], [-3.72, 0.36, 32.73], [-8.77, 0.42, 32.35], [-6.26, 3.19, 32.36], [-7.5, 4.7, 31.2], [-7.51, 1.8, 31.04], [-6.22, 0.3, 29.92], [-8.77, 3.31, 29.9]], "largest_force_eV_per_A": 0.062}, "run_times": ["structure search with the learned potential PET-MAD and D3 (132 atoms): 463 s on 16 vCPUs (AMD EPYC).", "r²SCAN+rVV10 potentials and edges of a bulk crystal in our DFT code, 2 runs (6 to 16 atoms): 6 to 10 s each on 16 vCPUs (AMD EPYC, Intel Xeon).", "HSE06 band edges of a bulk crystal in our DFT code, 2 runs (6 to 16 atoms): 8 to 11 s each on 16 vCPUs (AMD EPYC).", "r²SCAN+rVV10 relaxation of a slab in our DFT code, 3 runs (36 to 132 atoms): 26 to 855 s each on 16 vCPUs (AMD EPYC, Intel Xeon).", "r²SCAN+rVV10 single point of a slab in our DFT code, 3 runs (36 to 132 atoms): 23 to 199 s each on 16 vCPUs (Intel Xeon)."]}